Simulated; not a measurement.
{"series": "Selective deposition: Ru(EtCp)₂ [bis(ethylcyclopentadienyl)ruthenium] on a layer of each inhibitor on wurtzite CoO(0001) with 5.7 bridging OH per nm² (a model of cobalt's native oxide)", "what_changes": "the inhibitor", "about": "These values are gathered from the members' own records, and the series may have further members that aren't given here. A pair of members is compared in the methods that have both. The methods disagree on it if two put it in opposite orders, each by more than any stated margin, and it's otherwise too close to tell if one is within that margin. Signs are counted likewise. A percentage is null where the mean size is within the margin. Agreement between methods doesn't show that they're right.", "quantities": [{"quantity": "the whole precursor's adsorption energy on the full layer, in eV", "methods_and_checks": ["Plane-wave PAW DFT on slabs in the DFT code. Learned potentials proposed the structures, r²SCAN+rVV10 converged them, and any other method is a single point on those. Energies have no zero-point terms. Each member has the fastest of its searched reactions, by transition-state theory at 250 °C and 10 Pa, so the sort can change along the series. A product can fall back until its by-product leaves, or until a further step uses it up, which is assumed to take a second. An H atom that splits off an arriving molecule on a metal is assumed not to return. The layer is one packing in a small periodic cell, on an ideal slab, and a missing molecule repeats in every cell. A real layer has a range of gaps, and boundaries and dirt, and can spread aside to make room. A co-reactant can also change it, as by hydrolysing a silane's remaining ligands. So these numbers don't say whether a real film grows. No barrier in a layer has been checked against a measurement. Forty cases on layers were searched again, from another seed and with twice the effort. In r²SCAN+rVV10, 76 bound states moved by 0.06 eV on average (5% of the binding), and three were lower by 0.2 to 0.9 eV. 126 reactions' tops moved by 0.15 eV (13% of their mean distance from the gas's level): 12 were lower by 0.2 to 1.3 eV, and 14 higher by 0.2 to 1.0. So the fastest rate at 250 °C moved over a hundredfold on 17 of 75 faces. Both searches share their potentials and their rules for sites, and can miss the same path. These are calculated steps on ideal slabs, and no forecast of whether or where a film grows, even where the methods agree. A rule that we built on such steps called 22 of 50 published cases of selective deposition rightly (44%), where always saying “no selectivity” gets 25. On the cobalt oxide, rev-vdW-DF2 and optB88-vdW nearly close the slab's gap (to 0.1 and 0.2 eV, against 0.9 in r²SCAN+rVV10 and 2.6 in HSE06-D3(BJ)), so their values there deserve less trust. For two layers' loss by heat they put the products 0.4 to 1.1 eV (18 to 36%) below r²SCAN+rVV10's, where HSE06-D3(BJ) put them 0.3 eV above."], "members": [{"member": "AcOH [acetic acid]", "r²SCAN+rVV10": -0.65, "rev-vdW-DF2": -0.55, "optB88-vdW": -0.83, "HSE06-D3(BJ)": -0.64}, {"member": "BuPO₃H₂ [butylphosphonic acid]", "r²SCAN+rVV10": -0.99, "rev-vdW-DF2": -0.87, "optB88-vdW": -1.3, "HSE06-D3(BJ)": -0.97}, {"member": "BuSH [butanethiol]", "r²SCAN+rVV10": -0.52, "rev-vdW-DF2": -0.45, "optB88-vdW": -0.69, "HSE06-D3(BJ)": -0.47}, {"member": "EtOH [ethanol]", "r²SCAN+rVV10": -0.67, "rev-vdW-DF2": -0.6, "optB88-vdW": -0.9, "HSE06-D3(BJ)": -0.7}, {"member": "Hacac [acetylacetone (enol)]", "r²SCAN+rVV10": -0.81, "rev-vdW-DF2": -0.69, "optB88-vdW": -1.01, "HSE06-D3(BJ)": -0.75}, {"member": "Si(nPr)(OMe)₃ [trimethoxy(propyl)silane]", "r²SCAN+rVV10": -0.7, "rev-vdW-DF2": -0.64, "optB88-vdW": -0.93, "HSE06-D3(BJ)": -0.7}, {"member": "SiMe₂(NMe₂)₂ [bis(dimethylamino)dimethylsilane]", "r²SCAN+rVV10": -0.63, "rev-vdW-DF2": -0.57, "optB88-vdW": -0.82, "HSE06-D3(BJ)": -0.64}, {"member": "SiMe₃(NMe₂) [(dimethylamino)trimethylsilane]", "r²SCAN+rVV10": -0.59, "rev-vdW-DF2": -0.55, "optB88-vdW": -0.81, "HSE06-D3(BJ)": -0.65}, {"member": "aniline", "r²SCAN+rVV10": -0.76, "rev-vdW-DF2": -0.61, "optB88-vdW": -0.96, "HSE06-D3(BJ)": -0.86}, {"member": "hexyne [3-hexyne]", "r²SCAN+rVV10": -0.66, "rev-vdW-DF2": -0.58, "optB88-vdW": -0.86, "HSE06-D3(BJ)": -0.65}], "agreement": {"margin": 0.1, "all methods": {"on_each_member's_sign": {"agree": 10, "disagree": 0}, "on_each_pair's_order": {"agree": 17, "disagree": 0, "too_close_to_tell": 28}}, "rev-vdW-DF2 against r²SCAN+rVV10": {"on_each_member's_sign": {"agree": 10, "disagree": 0}, "on_each_pair's_order": {"agree": 19, "disagree": 0, "too_close_to_tell": 26}, "mean_difference": 0.087, "mean_absolute_difference_as_percent_of_the_mean_size": 12.5, "mean_absolute_difference_in_changes_between_members_as_percent_of_their_mean_size": 27.5}, "optB88-vdW against r²SCAN+rVV10": {"on_each_member's_sign": {"agree": 10, "disagree": 0}, "on_each_pair's_order": {"agree": 25, "disagree": 0, "too_close_to_tell": 20}, "mean_difference": -0.213, "mean_absolute_difference_as_percent_of_the_mean_size": 30.5, "mean_absolute_difference_in_changes_between_members_as_percent_of_their_mean_size": 28.4}, "HSE06-D3(BJ) against r²SCAN+rVV10": {"on_each_member's_sign": {"agree": 10, "disagree": 0}, "on_each_pair's_order": {"agree": 21, "disagree": 0, "too_close_to_tell": 24}, "mean_difference": -0.005, "mean_absolute_difference_as_percent_of_the_mean_size": 5.0, "mean_absolute_difference_in_changes_between_members_as_percent_of_their_mean_size": 38.4}}}, {"quantity": "the energy of the fastest reaction's top on the full layer, from the reactants, in eV", "methods_and_checks": ["Plane-wave PAW DFT on slabs in the DFT code. Learned potentials proposed the structures, r²SCAN+rVV10 converged them, and any other method is a single point on those. Energies have no zero-point terms. Each member has the fastest of its searched reactions, by transition-state theory at 250 °C and 10 Pa, so the sort can change along the series. A product can fall back until its by-product leaves, or until a further step uses it up, which is assumed to take a second. An H atom that splits off an arriving molecule on a metal is assumed not to return. The layer is one packing in a small periodic cell, on an ideal slab, and a missing molecule repeats in every cell. A real layer has a range of gaps, and boundaries and dirt, and can spread aside to make room. A co-reactant can also change it, as by hydrolysing a silane's remaining ligands. So these numbers don't say whether a real film grows. No barrier in a layer has been checked against a measurement. Forty cases on layers were searched again, from another seed and with twice the effort. In r²SCAN+rVV10, 76 bound states moved by 0.06 eV on average (5% of the binding), and three were lower by 0.2 to 0.9 eV. 126 reactions' tops moved by 0.15 eV (13% of their mean distance from the gas's level): 12 were lower by 0.2 to 1.3 eV, and 14 higher by 0.2 to 1.0. So the fastest rate at 250 °C moved over a hundredfold on 17 of 75 faces. Both searches share their potentials and their rules for sites, and can miss the same path. These are calculated steps on ideal slabs, and no forecast of whether or where a film grows, even where the methods agree. A rule that we built on such steps called 22 of 50 published cases of selective deposition rightly (44%), where always saying “no selectivity” gets 25. On the cobalt oxide, rev-vdW-DF2 and optB88-vdW nearly close the slab's gap (to 0.1 and 0.2 eV, against 0.9 in r²SCAN+rVV10 and 2.6 in HSE06-D3(BJ)), so their values there deserve less trust. For two layers' loss by heat they put the products 0.4 to 1.1 eV (18 to 36%) below r²SCAN+rVV10's, where HSE06-D3(BJ) put them 0.3 eV above."], "members": [{"member": "AcOH [acetic acid]", "note": "Ru(EtCp)₂ → C₁₄H₁₇Ru* + H*, by C–H scission. Somewhere on its path other bonds changed too, or an inhibitor was pushed up.", "r²SCAN+rVV10": 1.93, "rev-vdW-DF2": 2.07, "optB88-vdW": 1.83, "HSE06-D3(BJ)": 2.29}, {"member": "BuPO₃H₂ [butylphosphonic acid]", "note": "[C₄H₉O₃P]H* + Ru(EtCp)₂ → [C₄H₉O₃P]Ru(EtCp)* + EtCpH, where the inhibitor's group is in square brackets.", "r²SCAN+rVV10": 1.19, "rev-vdW-DF2": 1.03, "optB88-vdW": 0.49, "HSE06-D3(BJ)": 1.45}, {"member": "BuSH [butanethiol]", "note": "Ru(EtCp)₂ → C₁₄H₁₇Ru* + H*, by C–H scission. Its top is a constrained structure, and no saddle. Somewhere on its path other bonds changed too, or an inhibitor was pushed up.", "r²SCAN+rVV10": 6.0, "rev-vdW-DF2": 6.33, "optB88-vdW": 6.09, "HSE06-D3(BJ)": 6.33}, {"member": "EtOH [ethanol]", "note": "Ru(EtCp)₂ → C₁₄H₁₇Ru* + H*, by C–H scission.", "r²SCAN+rVV10": 1.51, "rev-vdW-DF2": 1.65, "optB88-vdW": 1.44, "HSE06-D3(BJ)": 1.63}, {"member": "Hacac [acetylacetone (enol)]", "note": "Ru(EtCp)₂ → C₁₄H₁₇Ru* + H*, by C–H scission, and then H₂O leaves to the gas. Its top is a constrained structure, and no saddle. The path was still rising at its top, so the true one may be higher, unless that rise was only the springs' strain. Somewhere on its path other bonds changed too, or an inhibitor was pushed up.", "r²SCAN+rVV10": 2.59, "rev-vdW-DF2": 2.37, "optB88-vdW": 2.13, "HSE06-D3(BJ)": 2.8}, {"member": "Si(nPr)(OMe)₃ [trimethoxy(propyl)silane]", "note": "Ru(EtCp)₂ → C₁₄H₁₇Ru* + H*, by C–H scission. Its top is a constrained structure, and no saddle. Somewhere on its path other bonds changed too, or an inhibitor was pushed up.", "r²SCAN+rVV10": 3.17, "rev-vdW-DF2": 3.53, "optB88-vdW": 3.28, "HSE06-D3(BJ)": 3.46}, {"member": "SiMe₂(NMe₂)₂ [bis(dimethylamino)dimethylsilane]", "note": "Ru(EtCp)₂ → C₁₄H₁₇Ru* + H*, by C–H scission. Somewhere on its path other bonds changed too, or an inhibitor was pushed up.", "r²SCAN+rVV10": 2.85, "rev-vdW-DF2": 2.5, "optB88-vdW": 2.41, "HSE06-D3(BJ)": 2.99}, {"member": "SiMe₃(NMe₂) [(dimethylamino)trimethylsilane]", "note": "Ru(EtCp)₂ → C₁₄H₁₇Ru* + H*, by C–H scission, and then H₂O leaves to the gas. Its top is a constrained structure, and no saddle. The path was still rising at its top, so the true one may be higher, unless that rise was only the springs' strain.", "r²SCAN+rVV10": 2.4, "rev-vdW-DF2": 2.37, "optB88-vdW": 2.15, "HSE06-D3(BJ)": 2.46}, {"member": "aniline", "note": "Ru(EtCp)₂ → C₁₄H₁₇Ru* + H*, by C–H scission. Somewhere on its path other bonds changed too, or an inhibitor was pushed up.", "r²SCAN+rVV10": 0.94, "rev-vdW-DF2": 1.07, "optB88-vdW": 0.77, "HSE06-D3(BJ)": 1.01}, {"member": "hexyne [3-hexyne]", "note": "Ru(EtCp)₂ → C₁₄H₁₇Ru* + H*, by C–H scission, and then H₂O leaves to the gas. Its top is a constrained structure, and no saddle. The path was still rising at its top, so the true one may be higher, unless that rise was only the springs' strain.", "r²SCAN+rVV10": 2.16, "rev-vdW-DF2": 2.15, "optB88-vdW": 1.88, "HSE06-D3(BJ)": 2.32}], "agreement": {"margin": 0.1, "all methods": {"on_each_member's_sign": {"agree": 10, "disagree": 0}, "on_each_pair's_order": {"agree": 42, "disagree": 1, "too_close_to_tell": 2}}, "rev-vdW-DF2 against r²SCAN+rVV10": {"on_each_member's_sign": {"agree": 10, "disagree": 0}, "on_each_pair's_order": {"agree": 42, "disagree": 0, "too_close_to_tell": 3}, "mean_difference": 0.033, "mean_absolute_difference_as_percent_of_the_mean_size": 7.6, "mean_absolute_difference_in_changes_between_members_as_percent_of_their_mean_size": 18.1}, "optB88-vdW against r²SCAN+rVV10": {"on_each_member's_sign": {"agree": 10, "disagree": 0}, "on_each_pair's_order": {"agree": 42, "disagree": 1, "too_close_to_tell": 2}, "mean_difference": -0.227, "mean_absolute_difference_as_percent_of_the_mean_size": 10.8, "mean_absolute_difference_in_changes_between_members_as_percent_of_their_mean_size": 19.9}, "HSE06-D3(BJ) against r²SCAN+rVV10": {"on_each_member's_sign": {"agree": 10, "disagree": 0}, "on_each_pair's_order": {"agree": 44, "disagree": 0, "too_close_to_tell": 1}, "mean_difference": 0.2, "mean_absolute_difference_as_percent_of_the_mean_size": 8.1, "mean_absolute_difference_in_changes_between_members_as_percent_of_their_mean_size": 8.5}}}, {"quantity": "the whole precursor's adsorption energy on the layer with one molecule missing, in eV", "methods_and_checks": ["Plane-wave PAW DFT on slabs in the DFT code. Learned potentials proposed the structures, r²SCAN+rVV10 converged them, and any other method is a single point on those. Energies have no zero-point terms. Each member has the fastest of its searched reactions, by transition-state theory at 250 °C and 10 Pa, so the sort can change along the series. A product can fall back until its by-product leaves, or until a further step uses it up, which is assumed to take a second. An H atom that splits off an arriving molecule on a metal is assumed not to return. The layer is one packing in a small periodic cell, on an ideal slab, and a missing molecule repeats in every cell. A real layer has a range of gaps, and boundaries and dirt, and can spread aside to make room. A co-reactant can also change it, as by hydrolysing a silane's remaining ligands. So these numbers don't say whether a real film grows. No barrier in a layer has been checked against a measurement. Forty cases on layers were searched again, from another seed and with twice the effort. In r²SCAN+rVV10, 76 bound states moved by 0.06 eV on average (5% of the binding), and three were lower by 0.2 to 0.9 eV. 126 reactions' tops moved by 0.15 eV (13% of their mean distance from the gas's level): 12 were lower by 0.2 to 1.3 eV, and 14 higher by 0.2 to 1.0. So the fastest rate at 250 °C moved over a hundredfold on 17 of 75 faces. Both searches share their potentials and their rules for sites, and can miss the same path. These are calculated steps on ideal slabs, and no forecast of whether or where a film grows, even where the methods agree. A rule that we built on such steps called 22 of 50 published cases of selective deposition rightly (44%), where always saying “no selectivity” gets 25. On the cobalt oxide, rev-vdW-DF2 and optB88-vdW nearly close the slab's gap (to 0.1 and 0.2 eV, against 0.9 in r²SCAN+rVV10 and 2.6 in HSE06-D3(BJ)), so their values there deserve less trust. For two layers' loss by heat they put the products 0.4 to 1.1 eV (18 to 36%) below r²SCAN+rVV10's, where HSE06-D3(BJ) put them 0.3 eV above."], "members": [{"member": "AcOH [acetic acid]", "r²SCAN+rVV10": -0.85, "rev-vdW-DF2": -0.65, "optB88-vdW": -1.0, "HSE06-D3(BJ)": -0.8}, {"member": "BuPO₃H₂ [butylphosphonic acid]", "r²SCAN+rVV10": -1.13, "rev-vdW-DF2": -0.96, "optB88-vdW": -1.42, "HSE06-D3(BJ)": -1.13}, {"member": "BuSH [butanethiol]", "r²SCAN+rVV10": -0.61, "rev-vdW-DF2": -0.52, "optB88-vdW": -0.81, "HSE06-D3(BJ)": -0.59}, {"member": "EtOH [ethanol]", "r²SCAN+rVV10": -0.55, "rev-vdW-DF2": -0.45, "optB88-vdW": -0.69, "HSE06-D3(BJ)": -0.59}, {"member": "Hacac [acetylacetone (enol)]", "r²SCAN+rVV10": -0.88, "rev-vdW-DF2": -0.7, "optB88-vdW": -1.02, "HSE06-D3(BJ)": -0.87}, {"member": "Si(nPr)(OMe)₃ [trimethoxy(propyl)silane]", "r²SCAN+rVV10": -0.87, "rev-vdW-DF2": -0.71, "optB88-vdW": -1.08, "HSE06-D3(BJ)": -0.85}, {"member": "SiMe₂(NMe₂)₂ [bis(dimethylamino)dimethylsilane]", "r²SCAN+rVV10": -0.88, "rev-vdW-DF2": -0.69, "optB88-vdW": -1.05, "HSE06-D3(BJ)": -0.85}, {"member": "SiMe₃(NMe₂) [(dimethylamino)trimethylsilane]", "r²SCAN+rVV10": -1.02, "rev-vdW-DF2": -0.83, "optB88-vdW": -1.18, "HSE06-D3(BJ)": -1.06}, {"member": "aniline", "r²SCAN+rVV10": -1.09, "rev-vdW-DF2": -1.0, "optB88-vdW": -1.37, "HSE06-D3(BJ)": -1.11}, {"member": "hexyne [3-hexyne]", "r²SCAN+rVV10": -0.93, "rev-vdW-DF2": -0.82, "optB88-vdW": -1.17, "HSE06-D3(BJ)": -0.92}], "agreement": {"margin": 0.1, "all methods": {"on_each_member's_sign": {"agree": 10, "disagree": 0}, "on_each_pair's_order": {"agree": 29, "disagree": 0, "too_close_to_tell": 16}}, "rev-vdW-DF2 against r²SCAN+rVV10": {"on_each_member's_sign": {"agree": 10, "disagree": 0}, "on_each_pair's_order": {"agree": 31, "disagree": 0, "too_close_to_tell": 14}, "mean_difference": 0.148, "mean_absolute_difference_as_percent_of_the_mean_size": 16.8, "mean_absolute_difference_in_changes_between_members_as_percent_of_their_mean_size": 24.6}, "optB88-vdW against r²SCAN+rVV10": {"on_each_member's_sign": {"agree": 10, "disagree": 0}, "on_each_pair's_order": {"agree": 30, "disagree": 0, "too_close_to_tell": 15}, "mean_difference": -0.198, "mean_absolute_difference_as_percent_of_the_mean_size": 22.5, "mean_absolute_difference_in_changes_between_members_as_percent_of_their_mean_size": 30.8}, "HSE06-D3(BJ) against r²SCAN+rVV10": {"on_each_member's_sign": {"agree": 10, "disagree": 0}, "on_each_pair's_order": {"agree": 30, "disagree": 0, "too_close_to_tell": 15}, "mean_difference": 0.004, "mean_absolute_difference_as_percent_of_the_mean_size": 2.7, "mean_absolute_difference_in_changes_between_members_as_percent_of_their_mean_size": 16.2}}}, {"quantity": "the energy of the fastest reaction's top on the layer with one molecule missing, from the reactants, in eV", "methods_and_checks": ["Plane-wave PAW DFT on slabs in the DFT code. Learned potentials proposed the structures, r²SCAN+rVV10 converged them, and any other method is a single point on those. Energies have no zero-point terms. Each member has the fastest of its searched reactions, by transition-state theory at 250 °C and 10 Pa, so the sort can change along the series. A product can fall back until its by-product leaves, or until a further step uses it up, which is assumed to take a second. An H atom that splits off an arriving molecule on a metal is assumed not to return. The layer is one packing in a small periodic cell, on an ideal slab, and a missing molecule repeats in every cell. A real layer has a range of gaps, and boundaries and dirt, and can spread aside to make room. A co-reactant can also change it, as by hydrolysing a silane's remaining ligands. So these numbers don't say whether a real film grows. No barrier in a layer has been checked against a measurement. Forty cases on layers were searched again, from another seed and with twice the effort. In r²SCAN+rVV10, 76 bound states moved by 0.06 eV on average (5% of the binding), and three were lower by 0.2 to 0.9 eV. 126 reactions' tops moved by 0.15 eV (13% of their mean distance from the gas's level): 12 were lower by 0.2 to 1.3 eV, and 14 higher by 0.2 to 1.0. So the fastest rate at 250 °C moved over a hundredfold on 17 of 75 faces. Both searches share their potentials and their rules for sites, and can miss the same path. These are calculated steps on ideal slabs, and no forecast of whether or where a film grows, even where the methods agree. A rule that we built on such steps called 22 of 50 published cases of selective deposition rightly (44%), where always saying “no selectivity” gets 25. On the cobalt oxide, rev-vdW-DF2 and optB88-vdW nearly close the slab's gap (to 0.1 and 0.2 eV, against 0.9 in r²SCAN+rVV10 and 2.6 in HSE06-D3(BJ)), so their values there deserve less trust. For two layers' loss by heat they put the products 0.4 to 1.1 eV (18 to 36%) below r²SCAN+rVV10's, where HSE06-D3(BJ) put them 0.3 eV above."], "members": [{"member": "AcOH [acetic acid]", "note": "Ru(EtCp)₂ → C₁₄H₁₇Ru* + H*, by C–H scission, and then H₂O leaves to the gas. Somewhere on its path other bonds changed too, or an inhibitor was pushed up.", "r²SCAN+rVV10": 0.78, "rev-vdW-DF2": 0.98, "optB88-vdW": 0.62, "HSE06-D3(BJ)": 0.99}, {"member": "BuPO₃H₂ [butylphosphonic acid]", "note": "Ru(EtCp)₂ → C₁₄H₁₇Ru* + H*, by C–H scission, and then H₂O leaves to the gas.", "r²SCAN+rVV10": 0.01, "rev-vdW-DF2": 0.14, "optB88-vdW": -0.29, "HSE06-D3(BJ)": 0.06}, {"member": "BuSH [butanethiol]", "note": "Ru(EtCp)₂ → C₁₄H₁₇Ru* + H*, by C–H scission. Its top is a constrained structure, and no saddle.", "r²SCAN+rVV10": 2.59, "rev-vdW-DF2": 2.82, "optB88-vdW": 2.52, "HSE06-D3(BJ)": 2.86}, {"member": "EtOH [ethanol]", "note": "Ru(EtCp)₂ → C₁₄H₁₇Ru* + H*, by C–H scission, and then H₂O leaves to the gas. Somewhere on its path inhibitors have moved across the face, with no barrier calculated for that. Somewhere on its path other bonds changed too, or an inhibitor was pushed up.", "r²SCAN+rVV10": 0.96, "rev-vdW-DF2": 1.2, "optB88-vdW": 0.89, "HSE06-D3(BJ)": 1.09}, {"member": "Hacac [acetylacetone (enol)]", "note": "Ru(EtCp)₂ → C₁₄H₁₇Ru* + H*, by C–H scission, and then H₂O leaves to the gas.", "r²SCAN+rVV10": 0.33, "rev-vdW-DF2": 0.54, "optB88-vdW": 0.21, "HSE06-D3(BJ)": 0.44}, {"member": "Si(nPr)(OMe)₃ [trimethoxy(propyl)silane]", "note": "Ru(EtCp)₂ → C₁₄H₁₇Ru* + H*, by C–H scission, and then H₂O leaves to the gas. Somewhere on its path other bonds changed too, or an inhibitor was pushed up.", "r²SCAN+rVV10": 0.1, "rev-vdW-DF2": 0.23, "optB88-vdW": -0.13, "HSE06-D3(BJ)": 0.21}, {"member": "SiMe₂(NMe₂)₂ [bis(dimethylamino)dimethylsilane]", "note": "Ru(EtCp)₂ → C₁₄H₁₇Ru* + H*, by C–H scission, and then H₂O leaves to the gas. Somewhere on its path other bonds changed too, or an inhibitor was pushed up.", "r²SCAN+rVV10": 0.8, "rev-vdW-DF2": 0.97, "optB88-vdW": 0.64, "HSE06-D3(BJ)": 0.87}, {"member": "SiMe₃(NMe₂) [(dimethylamino)trimethylsilane]", "note": "Ru(EtCp)₂ → C₁₄H₁₇Ru* + H*, by C–H scission, and then H₂O leaves to the gas.", "r²SCAN+rVV10": -0.21, "rev-vdW-DF2": 0.05, "optB88-vdW": -0.29, "HSE06-D3(BJ)": -0.15}, {"member": "aniline", "note": "Ru(EtCp)₂ → C₁₄H₁₇Ru* + H*, by C–H scission, and then H₂O leaves to the gas. Somewhere on its path inhibitors have moved across the face, with no barrier calculated for that. Somewhere on its path other bonds changed too, or an inhibitor was pushed up.", "r²SCAN+rVV10": 0.86, "rev-vdW-DF2": 1.05, "optB88-vdW": 0.67, "HSE06-D3(BJ)": 0.87}, {"member": "hexyne [3-hexyne]", "note": "Ru(EtCp)₂ → C₁₄H₁₇Ru* + H*, by C–H scission, and then H₂O leaves to the gas.", "r²SCAN+rVV10": 0.41, "rev-vdW-DF2": 0.66, "optB88-vdW": 0.26, "HSE06-D3(BJ)": 0.56}], "agreement": {"margin": 0.1, "all methods": {"on_each_member's_sign": {"agree": 7, "disagree": 2, "too_close_to_tell": 1}, "on_each_pair's_order": {"agree": 37, "disagree": 0, "too_close_to_tell": 8}}, "rev-vdW-DF2 against r²SCAN+rVV10": {"on_each_member's_sign": {"agree": 7, "disagree": 0, "too_close_to_tell": 3}, "on_each_pair's_order": {"agree": 38, "disagree": 0, "too_close_to_tell": 7}, "mean_difference": 0.201, "mean_absolute_difference_as_percent_of_the_mean_size": 28.5, "mean_absolute_difference_in_changes_between_members_as_percent_of_their_mean_size": 6.7}, "optB88-vdW against r²SCAN+rVV10": {"on_each_member's_sign": {"agree": 8, "disagree": 0, "too_close_to_tell": 2}, "on_each_pair's_order": {"agree": 38, "disagree": 0, "too_close_to_tell": 7}, "mean_difference": -0.153, "mean_absolute_difference_as_percent_of_the_mean_size": 21.7, "mean_absolute_difference_in_changes_between_members_as_percent_of_their_mean_size": 10.3}, "HSE06-D3(BJ) against r²SCAN+rVV10": {"on_each_member's_sign": {"agree": 8, "disagree": 0, "too_close_to_tell": 2}, "on_each_pair's_order": {"agree": 38, "disagree": 0, "too_close_to_tell": 7}, "mean_difference": 0.117, "mean_absolute_difference_as_percent_of_the_mean_size": 16.6, "mean_absolute_difference_in_changes_between_members_as_percent_of_their_mean_size": 10.9}}}]}